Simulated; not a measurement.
{"series": "Defects on a site of F in fluorite-type CaF2, at the charge 0", "what_changes": "the guest", "about": "These values are gathered from the members' own records, and the series may have further members that aren't given here. A pair of members is compared in the methods that have both. The methods disagree on it if two put it in opposite orders, each by more than any stated margin, and it's otherwise too close to tell if one is within that margin. Signs are counted likewise. A percentage is null where the mean size is within the margin. Agreement between methods doesn't show that they're right.", "quantities": [{"quantity": "the relaxation volume, in Å³", "methods_and_checks": ["Plane-wave PAW DFT, from supercells' stresses, with each method on its own lattice. Against measurements, and as a share of their mean size, HSE06 missed the volumes of 12 dopants in Si, Ge, GaAs and diamond by 20% on average, the pressure shifts of 16 levels in Si, Ge, GaAs and InP by 19%, and the traceless dipoles of 6 defects in Si and diamond by 26%, with every clear sign right. Most of those levels' shifts are largely the band's own. No other host was checked, and so no oxide or nitride."], "members": [{"member": "O on a site of F", "HSE06": 2.3, "DD-r²SCAN": 2.4, "r²SCAN": 2.2}, {"member": "a vacancy of F", "HSE06": 1.1, "DD-r²SCAN": 1.3, "r²SCAN": 1.1}], "agreement": {"margin": 0.7, "all methods": {"on_each_member's_sign": {"agree": 2, "disagree": 0}, "on_each_pair's_order": {"agree": 1, "disagree": 0}}, "DD-r²SCAN against HSE06": {"on_each_member's_sign": {"agree": 2, "disagree": 0}, "on_each_pair's_order": {"agree": 1, "disagree": 0}, "mean_difference": 0.15, "mean_absolute_difference_as_percent_of_the_mean_size": 8.8, "mean_absolute_difference_in_changes_between_members_as_percent_of_their_mean_size": 8.3}, "r²SCAN against HSE06": {"on_each_member's_sign": {"agree": 2, "disagree": 0}, "on_each_pair's_order": {"agree": 1, "disagree": 0}, "mean_difference": -0.05, "mean_absolute_difference_as_percent_of_the_mean_size": 2.9, "mean_absolute_difference_in_changes_between_members_as_percent_of_their_mean_size": 8.3}}}]}